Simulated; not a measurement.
{"formula": "NaV5Se8", "space_group": "Cm", "property": "orbital make-up of the electronic states", "method": {"name": "r²SCAN, with Löwdin's projections of the states", "program": "our DFT code", "known_error": "In our tests on 61 crystals, our DFT code and VASP agreed within 0.05 eV on a centre and 1 point on a share nine times in ten, but another choice of orbitals often changes a share by 10 to 60% of itself, and typically moves a centre by 0.1 eV, or by 0.3 for an early metal's d and 0.7 for a metal's p."}, "notes": ["Our DFT code projects the states on free atoms' orbitals, made orthogonal by Löwdin's method, and our own script averages over energy, so counts and shares are approximate.", "A shell's centre is the mean energy of the middle 80% of its filled states, over all its element's atoms, and its marks are the means around their 10% and 90% points. Its count includes its share of the bonds, so a formally empty shell has one too.", "Energies are from the valence-band top, and states are counted down to −17 eV. A shell may have gaps between its marks, so its centre is a mean and needn't be a level. Weight in a distant band can pull a mark far out, and the centre too.", "The shares of the highest filled and the lowest empty state are means over any states that are degenerate with them. Those within 0.3 eV can differ, since a flatter band nearby can outweigh that state.", "The rest of the states lies in shells that aren't named, such as most elements' outer s, or in no orbital, as between the atoms. Most metals' empty p shells aren't projected on, so their neighbours' counts and shares take in part of that weight.", "These states are calculated without spin–orbit coupling, which would split Se 4p.", "The remaining notes are on the crystal's structure and ground state.", "r²SCAN can choose the wrong magnetic order, or give one to a crystal that really has none."], "caution": "The crystal's structure or ground state is in some doubt; see the notes after the results.", "structure": {"cell": {"a": 18.934, "b": 3.66, "c": 8.848, "beta": 106.43}, "sites": [["Na", "2a", 0, 0, 0], ["V", "2a", 0.1284, 0, 0.465], ["V", "2a", 0.1811, 0, 0.8384], ["V", "2a", 0.4628, 0, 0.5018], ["V", "2a", 0.7581, 0, 0.138], ["V", "2a", 0.8268, 0, 0.5251], ["Se", "2a", 0.0476, 0, 0.6464], ["Se", "2a", 0.2373, 0, 0.3393], ["Se", "2a", 0.3075, 0, 0.0021], ["Se", "2a", 0.395, 0, 0.7042], ["Se", "2a", 0.5494, 0, 0.3046], ["Se", "2a", 0.6318, 0, 0.9805], ["Se", "2a", 0.713, 0, 0.65], ["Se", "2a", 0.8946, 0, 0.3269]], "relaxed_in": "r²SCAN", "starting_structure": "a guess, made by putting other elements into another crystal's structure, and relaxing or resizing it with learned potentials"}, "values": {"filled_shells": {"V 3d": {"electrons_per_atom": 3.7, "centre_eV": -1.89, "lower_mark_eV": -4.8, "upper_mark_eV": -0.4}, "Se 4p": {"electrons_per_atom": 4.7, "centre_eV": -3.24, "lower_mark_eV": -5.1, "upper_mark_eV": -1.4}}, "shares_within_0.3_eV_of_the_valence_band_top_percent": {"V 3d": 73, "Se 4p": 24, "the rest": 3}, "shares_within_0.3_eV_of_the_conduction_band_bottom_percent": {"V 3d": 80, "Se 4p": 17, "the rest": 3}, "shares_of_the_highest_filled_state_percent": {"V 3d": 61, "Se 4p": 34, "the rest": 5}, "shares_of_the_lowest_empty_state_percent": {"V 3d": 81, "Se 4p": 14, "the rest": 5}, "other_spins_edge_below_the_valence_band_top_eV": 0.41, "other_spins_edge_above_the_conduction_band_bottom_eV": 0.47, "top_and_bottom_have_opposite_spins": false}, "ground_state": {"method": "r²SCAN", "program": "our DFT code", "energy_above_hull_meV_per_atom": 19, "magnetic_order": "ferromagnetic"}, "notes_on_the_results": {"notes": ["The remaining notes are on the crystal's structure and ground state.", "The crystal's relaxation began in space group C2/m with 14 atoms in the primitive cell, and didn't keep that symmetry.", "Calculated moments can open a gap as narrow as this crystal's in one that is really a metal, as r²SCAN's do in TaSe₂, though a real gap may also be wider."]}, "run_times": {"this_property": ["Our DFT code, r²SCAN single point with density of states (14 atoms, 256 k-points, 1,792-point k-mesh for the density of states, spin-polarised): 8.1 min on 16 vCPUs (Intel Xeon)."]}}